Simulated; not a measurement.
{"formula": "MgWRh6", "space_group": "P4/mmm", "property": "Bader charges", "method": {"name": "r²SCAN, with Bader's analysis of the density", "program": "our DFT code", "known_error": "In our tests on over 100 crystals, our DFT code's and VASP's mean charges of an element differed by 0.01 e in the median, and by about 0.3 e at most, in perchlorates, where our DFT code's match a calculation with all the electrons."}, "notes": ["A Bader charge is not an oxidation state: in a salt it's usually smaller, and in an alloy it also counts how the atoms share the space.", "Our own script averages the atoms' charges, and gives any maximum of the density on a bond between two like atoms of a non-metal or metalloid to those atoms.", "Electrons between the atoms, as in an electride, count as an atom's unless the density has a maximum there.", "The values leave out spin–orbit coupling."], "values": {"mean_charges_e": {"Mg": 1.61, "W": 1.16, "Rh": -0.46}, "mean_basin_volumes_Å3": {"Mg": 5.0, "W": 12.8, "Rh": 15.9}}, "structure": {"cell": {"a": 5.442, "c": 3.813}, "sites": [["Mg", "1a", 0, 0, 0], ["W", "1c", 0.5, 0.5, 0], ["Rh", "2f", 0, 0.5, 0], ["Rh", "4k", 0.2561, 0.2561, 0.5]], "relaxed_in": "r²SCAN", "starting_structure": "a guess, made by putting other elements into another crystal's structure, and relaxing or resizing it with learned potentials"}, "ground_state": {"method": "r²SCAN", "program": "our DFT code", "energy_above_hull_meV_per_atom": 0, "magnetic_order": "none"}, "run_times": {"this_property": ["Our DFT code, r²SCAN single point with Bader charges (8 atoms, 784 k-points): 22 s on 4 vCPUs (AMD EPYC)."]}}